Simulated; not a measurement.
{"material": "Fm-3m ScSb(100) on I4/mmm Sr₃Ti₂O₇(001)", "family": "metals on semiconductors and insulators", "design": {"substrate": "Sr3Ti2O7", "film": "ScSb", "fit": 1}, "method": "One abrupt interface between two stoichiometric slabs in vacuum, at 0 K, with the film strained to the substrate. Each crystal was relaxed beforehand in r²SCAN+rVV10 in VASP. The learned potential PET-MAD ranked its faces and endings, and with D3 chose the arrangement, and but for a ferromagnet set the film's thinning and inner displacements and each slab's far face, which DFT holds as they are. r²SCAN+rVV10 in our DFT code (PAW, 480 eV, dipole correction) relaxed up to 6 Å on each side of the interface, and the same atoms of each slab alone, for up to three pairs of endings. The values are those of the pair with the highest work of separation less what its two cuts cost in the potential. Band edges are those of the unstrained bulk crystals in HSE06, plus any spin–orbit shift from r²SCAN in VASP, lined up by the atoms' potentials in each slab's middle, and followed to the interface along any field there.", "check_against_measurements": {"summary": "The barriers were compared with published measurements on 249 pairs, whatever face was measured and with a pair's two barriers related by its measured gap, and were 0.45 eV off for electrons and 0.53 for holes (root mean square), with the largest misses on wide gaps. Their differences between two substrates under one metal beat predicting none, though for electrons only narrowly without the gaps of over 5 eV, but those between two metals on one substrate didn't: they were 0.44 eV off against 0.38, though 70% of those measured at 0.2 eV or more had the right sign. The works were compared with those of 62 pairs, mostly from liquid drops on ceramics or glass and then raised by 28% (the median by which the solid metals' calculated surface energies exceed their liquids' measured surface tensions), and were 0.76 J/m² too high on average, most of all on nitrides, SiC and diamond, and their differences were worse than predicting none (1.04 against 0.54 J/m²). The dipole is unchecked. Where two metals' barriers were calculated to differ by 0.65 eV or more, the measured difference was typically a third of that, so a ranking of metals is the calculation's, and may not hold in real contacts. The 25 electron barriers that were calculated at 0.6 eV or less, with 1.5 eV or more for holes, were 0.5 eV too low on average. About a fifth of the library was added after this comparison: most of its magnets, ordered alloys and semimetals, every crystal of over 24 atoms, and those with Pr, Nd or a noble gas. Eleven electron barriers with those metals, seven of them Cr's, were then 0.77 eV off, or 0.43 without Cr on BN, which was 2.2 eV too low. Three more were stopped unfinished.", "properties": {"electron barrier": {"bar": "missed, with an error in a change of substrate of 0.63 eV, against a bar of 0.40 and 1.31 for predicting no change", "least_change_taken_as_resolved": "0.65 eV"}, "hole barrier": {"bar": "missed, with an error in a change of substrate of 0.80 eV, against a bar of 0.40 and 1.71 for predicting no change", "least_change_taken_as_resolved": "0.8 eV"}}, "failed": {"a barrier's change between two metals on one substrate": "an error of 0.44 eV, against a bar of 0.40 and 0.38 for predicting no change", "work of separation": "an error in a change of 1.04 J/m², against a bar of 0.45 and 0.54 for predicting no change"}}, "warnings": ["Nothing tests whether the two crystals would react, or whether this interface could be grown. Other faces, endings or oxygen contents can give very different values."], "caution": "Some of these results are doubtful; see the notes after them.", "substrate": {"formula": "Sr3Ti2O7", "space_group": "I4/mmm", "lattice_lengths_A": [3.896, 3.896, 20.329], "face": "(001)", "cells_in_the_ending": 1, "outer_planes_before_relaxing": "SrO, TiO₂ at 2.0 Å", "hse06_gap_eV": 3.45, "spin_orbit_coupling_included": true, "bare_ionisation_energy_eV": 4.76, "bare_electron_affinity_eV": 1.3}, "film": {"formula": "ScSb", "space_group": "Fm-3m", "lattice_lengths_A": [5.872, 5.872, 5.872], "face": "(100)", "cells_in_the_ending": 1, "outer_planes_before_relaxing": "ScSb, ScSb at 2.9 Å", "bare_work_function_eV": 4.27}, "fit": "4 cells of ScSb(100) on 5 of Sr₃Ti₂O₇(001), with [01-1] along [2-10], in 75.9 Å² and 152 atoms; the film is strained by +4.9% and +4.9% in the plane and −1.7% along its normal", "values": {"electron_barrier_eV": 0.24, "hole_barrier_eV": 3.21, "work_of_separation_J_per_m2": 0.89, "shortest_distance_across_A": 1.91, "interface_dipole_eV": 2.73}, "standard_errors": {"electron_barrier_eV": 0.2, "hole_barrier_eV": 0.2}, "definitions": {"electron_barrier_eV": "The substrate's conduction edge less the Fermi level.", "hole_barrier_eV": "The Fermi level less the substrate's valence edge.", "work_of_separation_J_per_m2": "The energy to part the interface into two relaxed slabs, with the film still strained.", "shortest_distance_across_A": "The shortest distance between an atom of the substrate and one of the film.", "interface_dipole_eV": "How far joining raises the film's levels against the substrate's, from where a common vacuum level puts them.", "standard_errors": "Rough allowances for tied endings, a field in a slab or charge in r²SCAN's bands. They aren't statistical, and leave out the method's own error."}, "search": ["the learned potential PET-MAD, with D3's dispersion, relaxed 32 placings, and has a work of separation of 0.94 J/m² for this one", "Sr₃Ti₂O₇ ends, before relaxing and in one cell of its face, in SrO, TiO₂ at 2.0 Å", "ScSb ends, before relaxing and in one cell of its face, in ScSb, ScSb at 2.9 Å"], "other_endings": [], "bonding": "shortest distance across 1.91 Å (Sc–O, the film's atom first); contacts within 1.17 times their covalent radii and 0.7 Å of both atoms' shortest: Sc–O 2.6 per nm² at 1.91–1.92 Å, Sb–Sr 7.9 per nm² at 3.29–3.78 Å, Sc–Sr 2.6 per nm² at 3.64–3.67 Å", "structure": {"cell_A": [[3.896, 7.792, 0.0], [-7.792, 3.896, 0.0], [0.0, 0.0, 43.2]], "symbols": "O Sr Ti O O Sr O O O Ti Sr O O Sr Ti O O Sr O O O Ti Sr O O Sr Ti O O Sr O O O Ti Sr O O Sr Ti O O Sr O O O Ti Sr O O Sr Ti O O Sr O O O Ti Sr O O Sr Ti O O Sr O O O Ti Sr O O Sr Ti O O Sr O O O Ti Sr O O Sr Ti O O Sr O O O Ti Sr O O Sr Ti O O Sr O O O Ti Sr O O Sr Ti O O Sr O O O Ti Sr O Sc Sb Sc Sb Sc Sb Sc Sb Sc Sb Sc Sb Sc Sb Sc Sb Sc Sb Sc Sb Sc Sb Sc Sb Sc Sb Sc Sb Sc Sb Sc Sb", "substrate_atoms": 120, "positions_from_the_learned_potential_A": [[-0.0, 7.79, 6.64], [-1.94, 5.85, 6.84], [-3.89, 3.9, 8.55], [-0.0, 5.84, 8.59], [-1.95, 7.79, 8.59], [-1.94, 5.85, 10.57], [-3.9, 3.89, 10.56], [-3.9, 5.84, 12.5], [-1.95, 3.9, 12.5], [-3.9, 3.9, 12.53], [-1.95, 5.84, 14.29], [-3.9, 3.9, 14.48], [-1.95, 5.84, 16.77], [-3.9, 3.9, 16.96], [-1.95, 5.84, 18.73], [-1.95, 7.79, 18.75], [-0.0, 5.84, 18.75], [-3.94, 3.85, 20.71], [-1.9, 5.83, 20.77], [-1.93, 3.97, 22.85], [-3.83, 5.86, 22.85], [-1.92, 5.87, 22.57], [-3.93, 3.96, 24.56], [-1.96, 6.46, 25.44], [-3.9, 3.89, 6.64], [-1.94, 9.74, 6.84], [-3.89, 7.79, 8.55], [-0.0, 9.74, 8.59], [-5.85, 3.89, 8.59], [-1.94, 9.74, 10.57], [-3.9, 7.79, 10.56], [-3.9, 9.74, 12.5], [-1.95, 7.79, 12.5], [-3.9, 7.79, 12.53], [-1.95, 9.74, 14.29], [-3.9, 7.79, 14.48], [-1.95, 9.74, 16.77], [-3.9, 7.79, 16.96], [-1.95, 9.74, 18.73], [-5.84, 3.9, 18.75], [-0.0, 9.74, 18.75], [-3.9, 7.79, 20.71], [-2.0, 9.69, 20.69], [-1.93, 7.78, 22.72], [-3.96, 9.73, 22.83], [-1.93, 9.76, 22.74], [-3.91, 7.81, 24.62], [-1.79, 9.89, 24.54], [-3.9, 7.79, 6.64], [-5.84, 5.85, 6.84], [-7.79, 3.9, 8.55], [-3.9, 5.84, 8.59], [1.95, 3.89, 8.59], [-5.84, 5.85, 10.57], [3.89, 7.79, 10.56], [0.0, 1.95, 12.5], [-5.84, 3.9, 12.5], [0.0, 0.0, 12.53], [-5.84, 5.84, 14.29], [-7.79, 3.9, 14.48], [-5.84, 5.84, 16.77], [0.0, 0.0, 16.96], [-5.84, 5.84, 18.73], [1.95, 3.9, 18.75], [-3.9, 5.84, 18.75], [-7.75, 3.94, 20.71], [-5.78, 5.9, 20.69], [-5.84, 3.9, 22.53], [-0.01, 1.95, 22.56], [-5.86, 5.83, 22.73], [-3.87, 11.63, 24.56], [-6.0, 5.7, 24.53], [3.89, 7.79, 6.64], [1.96, 5.85, 6.84], [0.01, 3.9, 8.55], [-3.9, 9.74, 8.59], [1.95, 7.79, 8.59], [1.95, 5.85, 10.57], [-0.0, 3.89, 10.56], [0.0, 5.84, 12.5], [-5.84, 7.79, 12.5], [0.0, 3.9, 12.53], [1.95, 5.84, 14.29], [0.0, 3.9, 14.48], [1.95, 5.84, 16.77], [0.0, 3.9, 16.96], [1.95, 5.84, 18.73], [1.95, 7.79, 18.75], [-3.9, 9.74, 18.75], [-0.01, 3.77, 20.7], [1.9, 5.85, 20.77], [1.93, 3.92, 22.73], [-0.0, 5.85, 22.97], [1.92, 5.83, 22.58], [0.06, 3.79, 24.59], [1.93, 5.36, 25.39], [-0.0, 3.89, 6.64], [-1.94, 1.95, 6.84], [0.01, 7.79, 8.55], [-0.0, 1.95, 8.59], [-1.95, 3.89, 8.59], [-1.94, 1.95, 10.57], [-0.0, 7.79, 10.56], [-3.9, 1.95, 12.5], [1.95, 7.79, 12.5], [0.0, 7.79, 12.53], [-1.95, 1.95, 14.29], [0.0, 7.79, 14.48], [-1.95, 1.95, 16.77], [0.0, 7.79, 16.96], [-1.95, 1.95, 18.73], [-1.95, 3.9, 18.75], [-0.0, 1.95, 18.75], [0.01, 7.92, 20.7], [-1.95, 1.95, 20.69], [1.93, 7.73, 22.82], [-3.88, 1.96, 22.59], [-1.95, 1.95, 22.79], [-0.05, 7.89, 24.59], [-1.92, 1.93, 24.59], [-4.91, 5.9, 36.31], [-0.04, 1.03, 36.56], [-0.04, 1.03, 33.6], [-4.91, 5.9, 33.52], [-4.83, 5.96, 30.59], [-0.03, 1.04, 30.8], [0.02, 1.01, 28.09], [-4.93, 5.84, 27.63], [-2.96, 9.8, 36.31], [1.91, 4.93, 36.56], [1.91, 4.93, 33.6], [-2.96, 9.8, 33.52], [-3.05, 9.74, 30.59], [1.9, 4.91, 30.58], [1.95, 5.34, 27.3], [-2.94, 9.87, 27.63], [-1.01, 3.95, 36.31], [-3.93, 2.98, 36.56], [-3.93, 2.98, 33.6], [-1.02, 3.95, 33.52], [-0.99, 4.03, 30.62], [-3.96, 2.97, 30.81], [-4.01, 3.02, 28.1], [-1.04, 3.75, 27.71], [0.93, 7.85, 36.31], [-1.99, 6.88, 36.56], [-1.98, 6.87, 33.6], [0.93, 7.85, 33.52], [0.91, 7.77, 30.63], [-1.98, 6.89, 30.59], [-2.0, 6.47, 27.34], [0.93, 8.04, 27.74]], "relaxed_positions_A": [[-0.0, 7.79, 6.64], [-1.94, 5.85, 6.84], [-3.89, 3.9, 8.55], [-0.0, 5.84, 8.59], [-1.95, 7.79, 8.59], [-1.94, 5.85, 10.57], [-3.9, 3.89, 10.56], [-3.9, 5.84, 12.5], [-1.95, 3.9, 12.5], [-3.9, 3.9, 12.53], [-1.95, 5.84, 14.29], [-3.9, 3.9, 14.48], [-1.95, 5.84, 16.77], [-3.9, 3.9, 16.96], [-1.95, 5.84, 18.73], [-1.95, 7.79, 18.75], [0.0, 5.84, 18.75], [-3.94, 3.85, 20.72], [-1.9, 5.83, 20.77], [-1.94, 3.97, 22.83], [-3.83, 5.86, 22.83], [-1.93, 5.87, 22.58], [-3.94, 3.96, 24.6], [-1.96, 6.45, 25.44], [-3.9, 3.89, 6.64], [-1.94, 9.74, 6.84], [-3.89, 7.79, 8.55], [-0.0, 9.74, 8.59], [-5.85, 3.89, 8.59], [-1.94, 9.74, 10.57], [-3.9, 7.79, 10.56], [-3.9, 9.74, 12.5], [-1.95, 7.79, 12.5], [-3.9, 7.79, 12.53], [-1.95, 9.74, 14.29], [-3.9, 7.79, 14.48], [-1.95, 9.74, 16.77], [-3.9, 7.79, 16.96], [-1.95, 9.74, 18.73], [-5.84, 3.9, 18.75], [0.0, 9.74, 18.75], [-3.9, 7.8, 20.73], [-2.0, 9.69, 20.68], [-1.93, 7.78, 22.7], [-3.96, 9.73, 22.82], [-1.93, 9.76, 22.74], [-3.9, 7.81, 24.64], [-1.8, 9.88, 24.53], [-3.9, 7.79, 6.64], [-5.84, 5.85, 6.84], [-7.79, 3.9, 8.55], [-3.9, 5.84, 8.59], [1.95, 3.89, 8.59], [-5.84, 5.85, 10.57], [3.89, 7.79, 10.56], [0.0, 1.95, 12.5], [-5.84, 3.9, 12.5], [0.0, 0.0, 12.53], [-5.84, 5.84, 14.29], [-7.79, 3.9, 14.48], [-5.84, 5.84, 16.77], [0.0, 0.0, 16.96], [-5.84, 5.84, 18.73], [1.95, 3.9, 18.75], [-3.9, 5.84, 18.75], [-7.76, 3.94, 20.72], [-5.78, 5.9, 20.68], [-5.84, 3.9, 22.52], [-0.01, 1.95, 22.55], [-5.87, 5.82, 22.73], [-3.88, 11.63, 24.6], [-6.01, 5.7, 24.53], [3.89, 7.79, 6.64], [1.96, 5.85, 6.84], [0.01, 3.9, 8.55], [-3.9, 9.74, 8.59], [1.95, 7.79, 8.59], [1.95, 5.85, 10.57], [-0.0, 3.89, 10.56], [0.0, 5.84, 12.5], [-5.84, 7.79, 12.5], [0.0, 3.9, 12.53], [1.95, 5.84, 14.29], [0.0, 3.9, 14.48], [1.95, 5.84, 16.77], [0.0, 3.9, 16.96], [1.95, 5.84, 18.73], [1.95, 7.79, 18.75], [-3.9, 9.74, 18.75], [-0.01, 3.78, 20.71], [1.89, 5.85, 20.77], [1.93, 3.91, 22.71], [-0.0, 5.85, 22.96], [1.92, 5.83, 22.58], [0.05, 3.8, 24.61], [1.94, 5.34, 25.4], [-0.0, 3.89, 6.64], [-1.94, 1.95, 6.84], [0.01, 7.79, 8.55], [-0.0, 1.95, 8.59], [-1.95, 3.89, 8.59], [-1.94, 1.95, 10.57], [-0.0, 7.79, 10.56], [-3.9, 1.95, 12.5], [1.95, 7.79, 12.5], [0.0, 7.79, 12.53], [-1.95, 1.95, 14.29], [0.0, 7.79, 14.48], [-1.95, 1.95, 16.77], [0.0, 7.79, 16.96], [-1.95, 1.95, 18.73], [-1.95, 3.9, 18.75], [0.0, 1.95, 18.75], [0.01, 7.91, 20.71], [-1.95, 1.95, 20.68], [1.93, 7.73, 22.8], [-3.88, 1.96, 22.58], [-1.95, 1.95, 22.79], [-0.05, 7.88, 24.61], [-1.92, 1.93, 24.58], [-4.91, 5.9, 36.34], [-0.04, 1.03, 36.59], [-0.03, 1.03, 33.63], [-4.91, 5.9, 33.55], [-4.84, 5.97, 30.63], [-0.03, 1.03, 30.82], [0.04, 1.04, 28.1], [-4.92, 5.81, 27.64], [-2.96, 9.8, 36.34], [1.91, 4.92, 36.59], [1.91, 4.92, 33.63], [-2.96, 9.79, 33.55], [-3.03, 9.73, 30.63], [1.91, 4.92, 30.61], [1.95, 5.29, 27.32], [-2.94, 9.88, 27.65], [-1.01, 3.95, 36.34], [-3.93, 2.98, 36.59], [-3.93, 2.98, 33.63], [-1.01, 3.95, 33.55], [-0.97, 4.02, 30.65], [-3.94, 2.97, 30.82], [-4.01, 2.97, 28.11], [-1.03, 3.77, 27.72], [0.94, 7.85, 36.34], [-1.98, 6.87, 36.59], [-1.98, 6.87, 33.63], [0.93, 7.85, 33.55], [0.9, 7.77, 30.65], [-1.98, 6.87, 30.62], [-1.99, 6.5, 27.35], [0.96, 8.02, 27.73]], "largest_force_eV_per_A": 0.02}, "notes_on_the_results": {"known_limit": "The crystals have begun to react or mix, which the values include, where atoms have lost at least half of their shortest bonds to their own crystal and are bonded to the other: 2 O of Sr₃Ti₂O₇ (from Ti to Sc). Against measurements of liquid metals on crystals with a gap, this method's works of separation did worse than predicting no change. They are those of ideal, clean faces, and can be many times the measured ones, above all on diamond, SiC and nitrides. Our DFT code often warns that a k-mesh, which is shifted off Γ, lacks the crystal's symmetry. For 107 bulk crystals with that warning, the HSE06 gaps were within 0.1 eV of VASP's. Its effect on the slabs is untested.", "warnings": ["The Fermi level has reached r²SCAN's own conduction band, whose carriers hold it back, so the barriers are less sure. The edges are read just behind the relaxed atoms."]}, "run_times": ["structure search with the learned potential PET-MAD and D3 (152 atoms): 275 s on 16 vCPUs (AMD EPYC).", "r²SCAN+rVV10 potentials and edges of a bulk crystal in our DFT code (12 atoms): 9 s on 16 vCPUs (AMD EPYC).", "HSE06 band edges of a bulk crystal in our DFT code (12 atoms): 14 s on 16 vCPUs (AMD EPYC).", "r²SCAN+rVV10 relaxation of a slab in our DFT code, 3 runs (32 to 152 atoms): 30 to 288 s each on 16 vCPUs (AMD EPYC, Intel Xeon).", "r²SCAN+rVV10 single point of a slab in our DFT code, 3 runs (32 to 152 atoms): 17 to 277 s each on 16 vCPUs (AMD EPYC)."]}